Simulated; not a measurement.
{"title": "Ordered monolayers of R–PO(OH)₂ (R = dodecyl) on bare Re(0001)", "method": "Plane-wave PAW DFT in VASP 6.6.1, at 0 K with no vibrations. rev-vdW-DF2 relaxed the structures, and r²SCAN+rVV10, optB88-vdW and BEEF-vdW are single points on those. The three vdW-DFs use VASP's recommended PAW datasets at 500 eV, and r²SCAN+rVV10 harder ones at 600 eV. The single points have real-space projectors, a dipole correction and on a metal a finer mesh of k-points than the relaxations. Smearing is Gaussian, of 0.15 eV on a metal and otherwise 0.03, and energies are extrapolated to none. At each density, rigid molecules with extended chains were packed from random starts, the learned potential PET-MAD-S with D3 relaxed and varied the best of those, and DFT relaxed the lowest few. The free molecule is the lowest of up to four conformers, with its chain extended. A second search on the potential began from the lowest arrangements of the heads and their protons that it had found with ethyl tails.", "known_errors": "This kind of calculation missed our marks against measured monolayers, each of which was compared at its measured density, or else at the one with the lowest energy per molecule. For 33 layers the change of work function was off by 0.5 to 0.6 eV (69 to 87%, by the functional), mostly too negative, which is about as poor as guessing one value. Only 8 of those were measured from a clean face, and there rev-vdW-DF2 was off by 0.4 eV (56%). The tilts of 22 were off by 23° (109%), mostly too large. The thicknesses of 13 were off by 18%, and the densities of 18 by 19%, both mostly too small. The energies are unchecked. A second, harder search of 55 random layers found a packing over 0.1 eV lower for 3 of them, by up to 0.3 eV (16%). It moved their changes of work function, which depend strongly on the packing, by about 0.14 eV (12%) on average, and by up to 1.6 eV. Finer k-points moved 16 layers' energies by at most 0.02 eV (0.3% on average). The layer is a perfect crystal with at most three molecules in its cell, on a flat face. So small a cell can space the heads unevenly, which overstates a layer's crowding. A real layer has disordered chains, domains and pinholes, and may rebuild the face, as thiolates do on Cu, Ag and Au by binding adatoms. The search started from the stated form of the head, with acidic protons free to move, so another form may be lower. No barrier to forming the layer, or to its falling apart, was calculated. The energies leave out the entropy that a gas loses on binding, and any solvent, so they don't by themselves say which density forms. ", "face": {"name": "bare Re(0001)", "made": "The slab was cut from the bulk crystal, with 4 atomic layers. The lowest 2 are held at the bulk's places. It keeps the lattice constants of r²SCAN+rVV10, and was relaxed again in each layer's own cell."}, "molecule": {"formula": "C₁₂H₂₇O₃P", "smiles": "OP(=O)(O)CCCCCCCCCCCC", "R": "dodecyl"}, "equation": "R–PO(OH)₂ → RPO₃H* + ½ H₂", "notation": "* marks what is on the face, and a negative energy is downhill from the clean face and the gas. A tilt is from the face's normal, and the thickness runs from the clean face's highest atom to each molecule's highest, both other than H, and is averaged over the cell's molecules. The change of work function is that of the vacuum level over the face, against that under the slab.", "layers": [{"molecules_per_nm²": 5.08, "area_per_molecule_Å²": 19.7, "molecules_in_the_cell": 1, "k_points": "10×10", "energy_of_the_equation_per_molecule_eV": {"rev-vdW-DF2": -3.21, "r²SCAN+rVV10": -3.51, "optB88-vdW": -3.68, "BEEF-vdW": -2.24}, "energy_per_area_in_rev-vdW-DF2_eV_per_nm²": -16.3, "change_of_work_function_eV": {"rev-vdW-DF2": -2.74, "r²SCAN+rVV10": -2.78, "optB88-vdW": -2.68, "BEEF-vdW": -2.58}, "work_function_of_the_clean_slab_eV": {"rev-vdW-DF2": 5.29, "r²SCAN+rVV10": 5.17, "optB88-vdW": 5.25, "BEEF-vdW": 5.23}, "tilt_of_each_tail_degrees": [32], "thickness_Å": 16.2, "gauche_bonds_within_the_cell's_tails": 0, "each_molecule's_bonds_to_the_face_Å": ["O–Re 2.19, O–Re 2.22, O–Re 2.43"], "packings_relaxed_with_the_potential": 212, "DFT's_other_packings_above_it_eV_per_molecule": [0.0, 0.03, 0.03]}, {"molecules_per_nm²": 4.36, "area_per_molecule_Å²": 22.9, "molecules_in_the_cell": 2, "k_points": "4×9", "energy_of_the_equation_per_molecule_eV": {"rev-vdW-DF2": -3.25, "r²SCAN+rVV10": -3.52, "optB88-vdW": -3.7, "BEEF-vdW": -2.45}, "energy_per_area_in_rev-vdW-DF2_eV_per_nm²": -14.2, "change_of_work_function_eV": {"rev-vdW-DF2": -2.62, "r²SCAN+rVV10": -2.66, "optB88-vdW": -2.56, "BEEF-vdW": -2.45}, "work_function_of_the_clean_slab_eV": {"rev-vdW-DF2": 5.29, "r²SCAN+rVV10": 5.17, "optB88-vdW": 5.26, "BEEF-vdW": 5.24}, "tilt_of_each_tail_degrees": [43, 40], "thickness_Å": 14.7, "gauche_bonds_within_the_cell's_tails": 0, "each_molecule's_bonds_to_the_face_Å": ["O–Re 2.19, O–Re 2.19, O–Re 2.41", "O–Re 2.24, O–Re 2.28, O–Re 2.42"], "packings_relaxed_with_the_potential": 239, "DFT's_other_packings_above_it_eV_per_molecule": [0.08]}, {"molecules_per_nm²": 3.81, "area_per_molecule_Å²": 26.2, "molecules_in_the_cell": 1, "k_points": "8×9", "energy_of_the_equation_per_molecule_eV": {"rev-vdW-DF2": -3.17, "r²SCAN+rVV10": -3.42, "optB88-vdW": -3.62, "BEEF-vdW": -2.43}, "energy_per_area_in_rev-vdW-DF2_eV_per_nm²": -12.1, "change_of_work_function_eV": {"rev-vdW-DF2": -2.4, "r²SCAN+rVV10": -2.43, "optB88-vdW": -2.34, "BEEF-vdW": -2.24}, "work_function_of_the_clean_slab_eV": {"rev-vdW-DF2": 5.27, "r²SCAN+rVV10": 5.18, "optB88-vdW": 5.26, "BEEF-vdW": 5.24}, "tilt_of_each_tail_degrees": [49], "thickness_Å": 13.3, "gauche_bonds_within_the_cell's_tails": 0, "each_molecule's_bonds_to_the_face_Å": ["O–Re 2.20, O–Re 2.24, O–Re 2.56"], "packings_relaxed_with_the_potential": 240, "DFT's_other_packings_above_it_eV_per_molecule": [0.05, 0.19]}], "between_the_densities": {"molecules_per_nm²_with_the_lowest_energy_per_molecule": {"rev-vdW-DF2": 4.36, "r²SCAN+rVV10": 4.36, "optB88-vdW": 4.36, "BEEF-vdW": 4.36}, "one_density_is_within_0.05_eV_of_the_lowest_in_every_method": true, "energy_of_each_added_molecule_eV": {"from 3.81 to 4.36 per nm²": {"rev-vdW-DF2": -3.8, "r²SCAN+rVV10": -4.2, "optB88-vdW": -4.3, "BEEF-vdW": -2.6}, "from 4.36 to 5.08 per nm²": {"rev-vdW-DF2": -3.0, "r²SCAN+rVV10": -3.5, "optB88-vdW": -3.6, "BEEF-vdW": -1.0}}, "note": "An added molecule's energy is a small difference between two layers, which magnifies their errors several times."}, "structure_of_one_layer": {"molecules_per_nm²": 5.08, "cell_Å": [[-0.0, 4.766, 0.0], [-4.127, -2.383, 0.0], [0.0, 0.0, 42.0]], "atoms_Å": ["Re 0.00 1.59 1.00 held", "Re -2.75 -1.59 3.23 held", "Re -0.01 1.60 5.54", "Re -2.76 3.19 7.62", "Re -2.75 1.59 1.00 held", "Re -1.38 0.79 3.23 held", "Re -2.76 1.59 5.53", "Re -1.38 0.80 7.67", "Re -1.38 -0.79 1.00 held", "Re 0.00 3.18 3.23 held", "Re -1.38 3.98 5.53", "Re -4.14 0.80 7.65", "O -0.13 3.20 9.87", "P -1.25 2.30 10.38", "O -1.30 0.87 9.85", "O -2.69 2.99 10.04", "C -1.11 2.23 12.18", "C -2.16 1.37 12.88", "C -1.76 1.05 14.32", "C -2.75 0.17 15.07", "C -2.27 -0.19 16.48", "C -3.23 -1.10 17.24", "C -2.72 -1.48 18.64", "C -3.67 -2.38 19.41", "C -3.16 -2.75 20.80", "C -4.11 -3.64 21.60", "C -3.58 -4.00 22.99", "C -4.53 -4.86 23.80", "H -3.44 2.31 10.10", "H -0.10 1.80 12.35", "H -1.09 3.26 12.57", "H -2.30 0.43 12.31", "H -3.14 1.89 12.86", "H -1.61 2.00 14.88", "H -0.77 0.56 14.31", "H -2.91 -0.76 14.50", "H -3.73 0.67 15.13", "H -2.11 0.74 17.06", "H -1.28 -0.68 16.42", "H -3.41 -2.02 16.65", "H -4.22 -0.60 17.33", "H -2.54 -0.56 19.22", "H -1.74 -1.97 18.55", "H -3.86 -3.31 18.83", "H -4.66 -1.89 19.50", "H -2.97 -1.82 21.37", "H -2.18 -3.25 20.71", "H -4.30 -4.57 21.03", "H -5.08 -3.13 21.70", "H -2.61 -4.53 22.88", "H -3.35 -3.07 23.54", "H -4.11 -5.11 24.79", "H -4.77 -5.80 23.28", "H -5.49 -4.33 23.98"]}, "run_times": ["rev-vdW-DF2 relaxation of a molecule in VASP, with the learned potential PET-MAD-S choosing the steps, 4 runs (43 atoms): 391 to 605 s each on 32 vCPUs (AMD EPYC, Intel Xeon).", "single points of a molecule in VASP, in rev-vdW-DF2, optB88-vdW, BEEF-vdW (43 atoms): 412 s on 32 vCPUs (AMD EPYC).", "single points of a molecule in VASP, in r²SCAN+rVV10 (43 atoms): 683 s on 32 vCPUs (AMD EPYC).", "rev-vdW-DF2 relaxation of a molecule in VASP, with the learned potential PET-MAD-S choosing the steps (2 atoms): 160 s on 8 vCPUs (AMD EPYC).", "single points of a molecule in VASP, in rev-vdW-DF2, optB88-vdW, BEEF-vdW (2 atoms): 206 s on 8 vCPUs (AMD EPYC).", "single points of a molecule in VASP, in r²SCAN+rVV10 (2 atoms): 183 s on 8 vCPUs (AMD EPYC).", "search over packings with the learned potential PET-MAD-S and D3, 12 runs (24 to 58 atoms): 121 to 571 s each on 16 vCPUs (AMD EPYC, Intel Xeon).", "rev-vdW-DF2 relaxation in VASP, with the learned potential PET-MAD-S choosing the steps, 10 runs (54 to 112 atoms): 1,363 to 5,187 s each on 32 vCPUs (AMD EPYC, Intel Xeon).", "rev-vdW-DF2 relaxation in VASP, with the learned potential PET-MAD-S choosing the steps, 8 runs (12 to 28 atoms): 465 to 1,999 s each on 16 vCPUs (AMD EPYC, Intel Xeon).", "single points in VASP, in rev-vdW-DF2, optB88-vdW, BEEF-vdW, 4 runs (54 to 112 atoms): 2,737 to 4,765 s each on 32 vCPUs (AMD EPYC, Intel Xeon).", "single points in VASP, in r²SCAN+rVV10, 6 runs (12 to 112 atoms): 1,740 to 6,222 s each on 32 vCPUs (AMD EPYC, Intel Xeon).", "single points in VASP, in rev-vdW-DF2, with spin, 3 runs (54 to 112 atoms): 632 to 2,221 s each on 32 vCPUs (AMD EPYC).", "single points in VASP, in rev-vdW-DF2, optB88-vdW, BEEF-vdW, 4 runs (12 to 28 atoms): 2,708 to 4,243 s each on 16 vCPUs (AMD EPYC).", "search over packings with the learned potential PET-MAD-S and D3, 6 runs (52 to 112 atoms): 249 to 791 s each on 32 vCPUs (AMD EPYC, Intel Xeon)."]}